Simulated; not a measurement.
{"formula": "Cu2ZnF8", "space_group": "P4/mcc", "property": "effective masses", "method": {"name": "r²SCAN without spin–orbit coupling or phonons, as the bare bands' conductivity masses, averaged over each edge's carriers at 300 K", "program": "The DFT code and BoltzTraP2 26.3.1"}, "notes": ["A carrier's mass is the harmonic mean over directions.", "The distance to the next band is the least at one k-point, among the states within 0.1 eV of the edge.", "The remaining notes are on the crystal's structure and ground state.", "In our tests on oxides and fluorides of Cu or Ag that is beyond divalent, the gap in r²SCAN was typically 45 to 65% narrower than HSE06's, which may itself be too wide."], "caution": "Some of these results are doubtful; see the notes after them.", "structure": {"cell": {"a": 5.22, "c": 9.495}, "sites": [["Zn", "2a", 0, 0, 0.25], ["Cu", "4e", 0, 0.5, 0], ["F", "16n", 0.1532, 0.3113, 0.1286]], "relaxed_in": "r²SCAN", "starting_structure": "a guess, made by putting other elements into a known structure and scaling its cell"}, "values": {"electron_mass_mₑ": 2.9, "electron_masses_by_direction_mₑ": {"in the ab plane": 6.5, "along c": 1.4}, "electron_density_of_states_mass_mₑ": 4.9, "effective_density_of_conduction_states_at_300_K_per_cm3": 2.7e+20, "conduction_bottom_at": "M", "distance_to_the_next_conduction_band_eV": 0.0, "hole_mass_mₑ": 5.8, "hole_masses_by_direction_mₑ": {"in the ab plane": 4.8, "along c": 9.8}, "hole_density_of_states_mass_mₑ": 5.6, "effective_density_of_valence_states_at_300_K_per_cm3": 3.3e+20, "valence_top_at": "Γ", "distance_to_the_next_valence_band_eV": 0.0}, "ground_state": {"method": "r²SCAN", "program": "dft", "energy_above_hull_meV_per_atom": 125, "magnetic_order": "none"}, "notes_on_the_results": {"notes": ["The gap of these bands, 1.45 eV, is well under HSE06's with spin–orbit coupling, 3.50, but HSE06 can overstate the gaps of such compounds, so either may be the nearer.", "The remaining notes are on the crystal's structure and ground state.", "Another structure of this formula, one built by analogy with a form of ZnAu₂F₈, in space group P2_1/c, lies 31 meV per atom below the crystal."], "on_the_method": {"known_error": "We have no test on bands as narrow as its holes', whose masses depend strongly on the functional, and whose real carriers often hop as small polarons."}}, "run_times": {"this_property": ["r²SCAN single point with band energies (22 atoms, 36 k-points, bands at 30 k-points): 14 s on 4 vCPUs (AMD EPYC).", "r²SCAN single point with band energies, 4 runs (22 atoms, 36 k-points): from 15 s (bands at 248 k-points) to 30 s (bands at 320 k-points) on 16 vCPUs (AMD EPYC), summing to 83 s.", "BoltzTraP2, band interpolation and Boltzmann transport (22 atoms, 15 bands, 407 irreducible k-points): 7 s on 4 vCPUs (Intel Xeon).", "Together these used 24 vCPU-minutes."]}}